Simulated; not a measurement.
{"film": "amorphous InGaZnO₄", "defect": "a doubly ionised oxygen vacancy", "series": "Oxygen vacancies in whole cells of amorphous In–Ga–Zn oxides, from film to film", "method": "Plane-wave PAW DFT in our DFT code, at the one k-point (¼, ¼, ¼) and at the film's own fixed lattice. r²SCAN found the structures, with the middle of a smooth cutoff at 330 eV in the searches and then at 540 eV. HSE06, DD-PBE0 and HISS are single points at those structures, at 510 eV. DD-PBE0 has 1/ε∞ = 0.276 of exact exchange, by the film's calculated ε∞, and HISS is a double range-separated hybrid. An even number of electrons was relaxed without spin, and then tested for a lower magnetic state in r²SCAN, but not in the hybrids. \"HSE06, relaxed\" has each structure converged again in HSE06. The search alone was at the k-point (½, ½, ½). A site is named by the metals about its O in the perfect film. A vacancy's site is the O's place that is left over when all O are matched to those by the least movement. The vacancy was relaxed at every O, and again with each near O halfway into it. Further starts came from a learned potential, which relaxed nine hard shakes at every O, and annealed the 16 lowest sites for 16 ps at up to 900 K. The neutral vacancy was relaxed at every O and about the lowest ionised forms, with metals drawn together, but had no anneal of its own, which may raise the level. A neutral form counts only if it keeps its electrons, though one that gives them to the conduction band may lie lower. A minimum or a hop wasn't kept if its atoms that move over 0.5 Å (16 or more, for a neutral form) form a chain across the cell, and so join their own images. A glass can relax for good when it's disturbed. So at low or limiting minima the defect was undone and the film relaxed, and any gain of over 0.05 eV was added back there, and at each minimum that is nearer to that film than to the first. That test can miss a gain, so a low site may still owe some of its depth to one. It can also find a gain that a form hadn't taken, which puts that form too high. A vacancy's O was put back in its own place and in other holes, 24 of them for the lowest sites. Hops between those minima were then tried in rounds, the likeliest to carry the flow first, by nudged elastic bands, and each saddle was converged and relaxed down both sides. It gets the lesser of their gains, and lies no lower than either. A converged elastic band also joins its own ends, at its top, and a low one that failed to was run longer, with twice the images. A band can step over a narrow saddle or a gain, or pass through a minimum or a hop that spans the cell, and so may join its ends too low. A minimum's chain across the cell was counted from the first film. But once the search had ended, up to two refused minima of charge +2 were tested further, if they lay over 0.05 eV under the lowest and had no chain as counted from a film that had relaxed for good. Each was kept if it stayed that low after more tests for a gain, and also after allowing for its change against plain vacancies in a cell four times as large. A gain that those tests found was also added back at any kept minimum that is nearer to its film than to every earlier one. The long-range barrier is the top of the lowest way that was found from a site to its own periodic image, over the cell's lowest site, without the zero-point energy. The diffusivity D is that of one defect in equilibrium on the whole periodic network, as the mean of three axes. The search aims at the lowest way in any direction, so D is often that of one channel, which repeats from cell to cell. Rates are from harmonic transition-state theory with quantum modes and no thermal expansion, times Skodje and Truhlar's tunnelling factor for a parabolic barrier. A prefactor is one saddle's rate divided by exp(−barrier/kT), so it includes the zero-point energy, which the barrier leaves out. Every method's rate has r²SCAN's prefactor, in which any other mode within 15 cm⁻¹ of zero counts as 15. The modes are the whole cell's, at the search's settings. A site's share of the time includes its vibrations' free energy, and a rate from the lowest site counts only for that site's share. Only the sites and saddles that matter most were converged at 540 eV, and have their own hybrids and modes. The rest keep the search's energies, moved as those moved on average, though a hybrid can reorder them by a few tenths of an eV. A linear fit of ours, of the hybrids' energies to interatomic distances, then picked any further minima of charge +2 that a hybrid might put under the lowest, and up to three of those were converged too. One was passed over if it lay in another relaxed film, or if its own or a neighbour's undoing showed a gain in r²SCAN, or by that fit one of over half its depth in a hybrid. No value is the fit's. It also picked saddles to converge, where their assumed heights made a hybrid's way across seem too low or too high. A step's free energy is never taken as lower than that of either end. Where unconverged minima more than halved D in that way, the weightiest were converged too. A missed hop would make D too low, and a missed deeper site too high. A real film also has rarer and deeper sites than one cell, and other defects that trap, so fewer defects should move more slowly there. A formation energy has the Fermi level at the same method's conduction edge, with the atoms at rest, counts O from ½O₂ and H from ½H₂, and has Kumagai and Oba's correction for a charge's images, as the mean over the cell's converged structures at that charge. The level is the Fermi level at which the lowest forms that were found at the two charges tie, wherever they lie in the cell. It's counted from that edge, so one in the gap is negative. D is the vacancy's, as the net flow of O that it carries, and not a tracer's. D at the edge is for the Fermi level at the conduction edge, if the ionised vacancy freely becomes the cell's lowest neutral one, which is assumed not to move. That one's hops would raise it, and a lower neutral form would lower it. It leaves out the charge +1, and the change in vibrations between those two. In, Ga and Zn count as bonded to O within 2.65, 2.35 and 2.5 Å, and to H within 2.45, 2.2 and 2.25. A bond to O is broken or made if it passes that by 0.15 Å on both sides.", "film's_making": "The film is modelled by 8 cubic, periodic and stoichiometric cells of 168 atoms, with no surface and no hydrogen of their own. A learned potential cooled each from a melt, at 10 K/ps from 1,900 to 700 K, at no pressure. r²SCAN relaxed the cells to zero pressure, though a cube keeps a shear stress of about 1 GPa, and aged them: it put a vacancy (neutral, and +2) or a proton at each O, or a hydride beside each metal atom, relaxed, undid that and relaxed again, and kept any form that was over 0.04 eV lower with no O–O or metal–metal bond. A wider search can still find lower ones. A sputtered or ALD film isn't made so, and its structure may differ.", "known_errors": "An ionised vacancy's change fills much of so small a cell, so one cell's figures are rough. In six cells of different compositions, r²SCAN's search went on with more starts at every O, about 65% more hops and a longer anneal at 1,000 K. That found a lower way across in three, by 0.10 to 0.32 eV, and moved the barrier by 0.13 eV (root mean square; 9%) and D at 300 °C by 0.9 of a decade. In 12 cells the lowest site and the two weightiest saddles were converged again in a cell eight times as large, in r²SCAN at the lower cutoff and with no new search. The heights of 19 saddles moved by 0.27 eV (root mean square; 19% of the mean barrier), and by up to 0.8, while 5 didn't converge. None of those cells was of lowered density. A minimum that is nearer to several relaxed films than to the first takes the greatest of their gains, which may be too much. At the search's own sites every method takes r²SCAN's gain, which the lowest has in about a third of the cells. Some of a site's depth in a hybrid may be a gain of the film's that r²SCAN lacks. The remaining tests were of single hops in such films. At the full cutoff and with opposite finite differences, 12 hops' r²SCAN prefactors moved by 0.08 of a decade (root mean square; 20%), but the harmonic approximation itself wasn't tested. At the same structures, 31 r²SCAN barriers differed in VASP by 0.05 eV (root mean square; 6%). Against the RPA at the same structures, 36 barriers of defects with H were on average 12% lower in r²SCAN, and 7 to 8% in HSE06 and DD-PBE0, while HISS's scattered by 12%. For 24 of bare vacancies, the root mean square difference was 5% in HSE06 and DD-PBE0, 10% in r²SCAN and 14% in HISS.", "lab_check": "We found no measured barrier or rate that is known to be this defect's, so these values are unchecked. Models of films' anneals and transistors' drift that were built on like calculations have missed their tests against measurements.", "cell": {"name": "cell 1", "atoms": "In24 Ga24 Zn24 O96", "side_Å": 12.93, "film's_density_g/cm³": 5.84, "defects_per_cm³": "5e+20"}, "search": "730 relaxations and 630 tried hops gave 572 minima and 342 saddles that were kept. Of those, 7 sites and 14 tops were converged at 540 eV and kept, which in r²SCAN at 300 °C have 97% of the defect's time and 65% of the resistance. The main ones are given.", "lowest_sites": [{"site": "O 107 (Ga2Zn)", "film's_change": {"furthest_move": "O by 1.32 Å", "move_over_0.5_Å": "4 O and 2 Ga", "bonds_broken": "1 Ga–O and 1 Zn–O", "bonds_made": "3 Ga–O"}, "over_the_lowest_eV": {"r²SCAN": 0.0, "HSE06": 0.0, "DD-PBE0": 0.01, "HISS": 0.04, "HSE06, relaxed": 0.01}, "share_of_the_defect's_time_in_r²SCAN": {"100 °C": "22%", "400 °C": "14%"}}, {"site": "O 139 (Ga2Zn)", "film's_change": {"furthest_move": "O by 1.32 Å", "move_over_0.5_Å": "4 O, 2 Zn and 2 Ga", "bonds_broken": "1 Ga–O and 2 Zn–O", "bonds_made": "4 Ga–O and 2 Zn–O"}, "over_the_lowest_eV": {"r²SCAN": 0.03, "HSE06": 0.09, "DD-PBE0": 0.12, "HISS": 0.34, "HSE06, relaxed": 0.09}, "share_of_the_defect's_time_in_r²SCAN": {"100 °C": "20%", "400 °C": "13%"}}, {"site": "O 107 (Ga2Zn)", "film's_change": {"furthest_move": "O by 1.41 Å", "move_over_0.5_Å": "5 O, 2 Ga and 1 Zn", "bonds_broken": "1 Ga–O and 2 Zn–O", "bonds_made": "3 Ga–O and 1 Zn–O"}, "over_the_lowest_eV": {"r²SCAN": 0.04, "HSE06": 0.0, "DD-PBE0": 0.0, "HISS": 0.0, "HSE06, relaxed": 0.0}, "share_of_the_defect's_time_in_r²SCAN": {"100 °C": "6%", "400 °C": "7%"}}, {"site": "O 139 (Ga2Zn)", "film's_change": {"furthest_move": "O by 1.41 Å", "move_over_0.5_Å": "6 O, 3 Ga and 2 Zn", "bonds_broken": "2 Ga–O and 3 Zn–O", "bonds_made": "6 Ga–O and 2 Zn–O"}, "over_the_lowest_eV": {"r²SCAN": 0.09, "HSE06": 0.23, "DD-PBE0": 0.3, "HISS": 0.61, "HSE06, relaxed": 0.22}, "share_of_the_defect's_time_in_r²SCAN": {"100 °C": "31%", "400 °C": "36%"}, "notes": ["Here or in a minimum beside it the film itself has relaxed for good, for which 0.18 eV, from the search, was added to every method's energy."]}], "lowest_way_across_in_r²SCAN": {"steps": 13, "sites": "O 154 (In2GaZn), O 165 (In2GaZn), O 140 (In2Zn), O 92 (InZn3), O 118 (InGaZn), O 155 (In2GaZn), O 154 (In2GaZn)"}, "limiting_steps": [{"step": "O moves into the vacancy", "top": "a saddle", "sites": ["InGa2", "In2Zn2"], "O_moves_Å": 1.52, "film's_change": {"furthest_move": "O by 1.52 Å", "move_over_0.5_Å": "4 O", "bonds_broken": "1 In–O and 1 Zn–O", "bonds_made": "3 In–O, 1 Ga–O and 1 Zn–O"}, "moving_O's_metals": "Zn at 1.91 Å (5 O), Zn at 1.96 Å (4 O), In at 2.00 Å (6 O)", "atoms_within_3.5_Å_of_the_moving_O_xyz": "O 0.00 0.00 0.00; Zn -1.17 -0.96 -1.16; Zn -0.57 -0.83 1.68; In 1.29 1.50 -0.29; O -2.45 -0.72 0.67; O 2.78 0.07 0.67; O 0.20 -2.49 1.44; In 2.09 -2.20 0.43; O 0.44 -1.43 -2.70; Ga -2.58 1.04 1.41; O -1.34 0.57 2.78; O 1.48 1.98 1.93; O -0.50 2.74 -1.66; O 2.02 1.09 -2.37; O -1.96 -0.01 -2.67; O -1.28 -2.95 -1.29", "imaginary_wavenumber_cm⁻¹": 90, "over_the_lowest_site_eV": {"r²SCAN": 1.58, "HSE06": 1.68, "DD-PBE0": 1.73, "HISS": 1.92, "HSE06, relaxed": 1.68}, "prefactor_from_r²SCAN's_lowest_site_THz": {"100 °C": 22.0, "200 °C": 20.0, "300 °C": 19.0, "400 °C": 19.0}, "share_of_the_network's_resistance_in_r²SCAN": {"100 °C": "27%", "400 °C": "18%"}}, {"step": "O moves into the vacancy", "top": "a saddle", "sites": ["In2Zn2", "InGa2"], "O_moves_Å": 2.66, "film's_change": {"furthest_move": "O by 2.66 Å", "move_over_0.5_Å": "2 O and 2 Zn", "bonds_broken": "1 In–O, 2 Ga–O and 4 Zn–O", "bonds_made": "1 In–O, 1 Ga–O and 3 Zn–O"}, "moving_O's_metals": "In at 2.07 Å (5 O), Zn at 2.08 Å (4 O)", "atoms_within_3.5_Å_of_the_moving_O_xyz": "O 0.00 0.00 0.00; In 1.37 0.08 1.56; Zn 0.54 0.57 -1.93; Zn -0.94 2.33 0.04; Zn -0.74 -2.43 0.29; O -1.17 1.56 -1.71; Zn -2.30 0.02 -1.39; O 2.99 -0.79 0.26; O 1.51 -1.04 -2.51; O -0.12 -2.26 2.14; O -0.20 0.44 3.10; Ga -1.26 -1.02 2.84; O 2.55 1.86 1.27; In 2.33 -2.27 -0.99; O 0.37 -3.20 -1.14; O -2.80 -0.55 1.94", "imaginary_wavenumber_cm⁻¹": 138, "over_the_lowest_site_eV": {"r²SCAN": 1.69, "HSE06": 1.69, "DD-PBE0": 1.73, "HISS": 1.91, "HSE06, relaxed": 1.68}, "prefactor_from_r²SCAN's_lowest_site_THz": {"100 °C": 530.0, "200 °C": 490.0, "300 °C": 470.0, "400 °C": 460.0}, "share_of_the_network's_resistance_in_r²SCAN": {"100 °C": "8%", "400 °C": "14%"}}, {"step": "O moves into the vacancy", "top": "a saddle", "sites": ["In2GaZn", "In2GaZn"], "O_moves_Å": 1.51, "film's_change": {"furthest_move": "O by 1.62 Å", "move_over_0.5_Å": "3 O", "bonds_broken": "4 In–O and 1 Zn–O", "bonds_made": "3 In–O and 2 Zn–O"}, "moving_O's_metals": "Ga at 1.83 Å (4 O), Zn at 2.01 Å (5 O), In at 2.33 Å (5 O)", "atoms_within_3.5_Å_of_the_moving_O_xyz": "O 0.00 0.00 0.00; Ga 0.44 1.66 -0.62; Zn -1.26 -1.57 0.10; In 1.69 -1.50 -0.56; In -1.17 0.60 2.38; O 0.04 -2.22 -1.65; O 0.36 -0.75 2.80; O 0.47 1.63 -2.45; O 2.92 -0.36 0.63; In -0.28 -0.59 -2.95; O -2.49 -0.83 1.53; O -0.63 2.99 0.02; O 1.99 2.49 0.17; Zn 2.22 -0.56 2.42; Zn -3.07 0.43 -1.34; O 2.43 -0.68 -2.30; O -2.92 -1.45 -1.08", "imaginary_wavenumber_cm⁻¹": 37, "over_the_lowest_site_eV": {"r²SCAN": 1.54, "HSE06": 1.47, "DD-PBE0": 1.47, "HISS": 1.47}, "prefactor_from_r²SCAN's_lowest_site_THz": {"100 °C": 1.5, "200 °C": 1.7, "300 °C": 1.9, "400 °C": 2.0}, "share_of_the_network's_resistance_in_r²SCAN": {"100 °C": "11%", "400 °C": "3%"}, "sets_the_barrier_in": ["r²SCAN"], "notes": ["Here, a run in relaxed HSE06 failed."]}, {"step": "O moves into the vacancy", "top": "a saddle", "sites": ["InGaZn", "In2GaZn"], "O_moves_Å": 1.8, "film's_change": {"furthest_move": "O by 1.80 Å", "move_over_0.5_Å": "2 O, 1 In and 1 Zn", "bonds_broken": "1 Zn–O", "bonds_made": "1 In–O and 2 Zn–O"}, "moving_O's_metals": "Ga at 1.83 Å (4 O), In at 2.09 Å (6 O), Zn at 2.40 Å (5 O)", "atoms_within_3.5_Å_of_the_moving_O_xyz": "O 0.00 0.00 0.00; Ga 1.57 0.87 -0.35; In -1.04 -1.48 -1.04; Zn 0.69 -1.77 1.46; O 1.91 1.71 1.28; O 2.55 -0.47 -1.25; O 0.49 -2.85 -0.44; O -2.54 -1.71 0.59; O 0.74 -0.62 3.00; O -0.27 3.11 -0.71; In -1.35 2.73 1.07; O -2.99 1.37 0.35", "imaginary_wavenumber_cm⁻¹": 63, "over_the_lowest_site_eV": {"r²SCAN": 1.53, "HSE06": 1.61, "DD-PBE0": 1.64, "HISS": 1.8, "HSE06, relaxed": 1.61}, "prefactor_from_r²SCAN's_lowest_site_THz": {"100 °C": 10.0, "200 °C": 8.9, "300 °C": 8.2, "400 °C": 7.8}, "share_of_the_network's_resistance_in_r²SCAN": {"100 °C": "3%", "400 °C": "3%"}, "sets_the_barrier_in": ["DD-PBE0"]}, {"step": "O moves into the vacancy", "top": "a saddle", "sites": ["In2Ga", "In3Zn"], "O_moves_Å": 2.25, "film's_change": {"furthest_move": "O by 2.25 Å", "move_over_0.5_Å": "2 O and 1 In", "bonds_broken": "1 In–O and 1 Zn–O", "bonds_made": "1 In–O"}, "moving_O's_metals": "In at 2.01 Å (5 O), In at 2.10 Å (6 O), Zn at 2.40 Å (5 O)", "atoms_within_3.5_Å_of_the_moving_O_xyz": "O 0.00 0.00 0.00; In 0.02 -0.63 1.91; In -1.44 0.37 -1.49; Zn 1.27 -1.64 -1.20; O 2.03 -1.28 1.12; O 0.11 -0.85 -2.55; O -0.02 1.98 -1.86; In 0.68 2.87 -0.20; Ga 3.08 -0.10 0.16; O 2.63 -0.10 -1.61; O -3.09 0.25 -0.11; O -1.19 -2.31 1.83; Zn 1.30 0.67 -2.87; O -1.55 0.79 2.73; O 2.90 1.66 0.63", "imaginary_wavenumber_cm⁻¹": 153, "over_the_lowest_site_eV": {"r²SCAN": 1.7, "HSE06": 1.63, "DD-PBE0": 1.65, "HISS": 1.7, "HSE06, relaxed": 1.62}, "prefactor_from_r²SCAN's_lowest_site_THz": {"100 °C": 5.4, "200 °C": 5.9, "300 °C": 6.2, "400 °C": 6.3}, "share_of_the_network's_resistance_in_r²SCAN": {"100 °C": "0%", "400 °C": "0%"}, "sets_the_barrier_in": ["HISS"]}, {"step": "O moves into the vacancy", "top": "a saddle", "sites": ["In2Zn2", "In2Zn2"], "O_moves_Å": 2.24, "film's_change": {"furthest_move": "O by 2.24 Å", "move_over_0.5_Å": "2 O and 3 Zn", "bonds_broken": "1 In–O and 3 Zn–O", "bonds_made": "1 In–O and 3 Zn–O"}, "moving_O's_metals": "Zn at 2.00 Å (4 O), Zn at 2.16 Å (4 O), In at 2.16 Å (5 O), In at 2.48 Å (6 O)", "atoms_within_3.5_Å_of_the_moving_O_xyz": "O 0.00 0.00 0.00; Zn -1.23 0.18 -1.56; Zn 1.90 0.48 0.91; In -0.84 -0.13 1.99; In 0.22 2.46 -0.22; O 0.50 1.54 1.98; O -0.65 -1.60 -2.13; In 0.10 -2.79 -0.63; O 2.20 1.91 -0.35; O -2.31 -1.53 1.34; O -3.06 0.98 -1.14", "imaginary_wavenumber_cm⁻¹": 121, "over_the_lowest_site_eV": {"r²SCAN": 1.51, "HSE06": 1.6, "DD-PBE0": 1.65, "HISS": 1.86, "HSE06, relaxed": 1.61}, "prefactor_from_r²SCAN's_lowest_site_THz": {"100 °C": 32.0, "200 °C": 28.0, "300 °C": 26.0, "400 °C": 25.0}, "share_of_the_network's_resistance_in_r²SCAN": {"100 °C": "0%", "400 °C": "0%"}, "sets_the_barrier_in": ["HSE06", "HSE06, relaxed"]}], "long-range_barrier_eV": {"r²SCAN": 1.54, "HSE06": 1.6, "DD-PBE0": 1.64, "HISS": 1.7, "HSE06, relaxed": 1.61}, "its_range_across_methods": {"eV": 0.16, "percent_of_their_mean": 10}, "that_barrier_plus_the_lowest_site's_formation_energy_eV": {"r²SCAN": 3.41, "HSE06": 3.66, "DD-PBE0": 4.53, "HISS": 4.72, "HSE06, relaxed": 3.7}, "plainly_relaxed_vacancies_over_the_lowest_site_in_r²SCAN_eV": {"least": 0.0, "median": 1.6}, "level_(+2/0)_between_the_lowest_forms,_from_the_conduction_edge_eV": {"r²SCAN": 0.36, "HSE06": 0.12, "DD-PBE0": -0.27, "HISS": -0.21, "HSE06, relaxed": 0.1}, "diffusivity": {"100 °C": {"log10_of_D_in_cm²/s": {"r²SCAN": -22.7, "HSE06": -22.8, "DD-PBE0": -23.1, "HISS": -24.4, "HSE06, relaxed": -22.8}, "range_in_decades": 1.6, "log10_of_D_at_the_edge": {"r²SCAN": -22.7, "HSE06": -22.8, "DD-PBE0": -30.1, "HISS": -30.0, "HSE06, relaxed": -22.8}}, "200 °C": {"log10_of_D_in_cm²/s": {"r²SCAN": -18.3, "HSE06": -18.2, "DD-PBE0": -18.4, "HISS": -19.4, "HSE06, relaxed": -18.2}, "range_in_decades": 1.2, "log10_of_D_at_the_edge": {"r²SCAN": -18.3, "HSE06": -18.2, "DD-PBE0": -23.9, "HISS": -23.8, "HSE06, relaxed": -18.2}}, "300 °C": {"log10_of_D_in_cm²/s": {"DD-PBE0": -15.4, "HISS": -16.2}, "range_in_decades": 0.9}, "400 °C": {"log10_of_D_in_cm²/s": {"r²SCAN": -13.3, "HSE06": -13.2, "DD-PBE0": -13.3, "HISS": -13.9, "HSE06, relaxed": -13.2}, "range_in_decades": 0.7, "log10_of_D_at_the_edge": {"r²SCAN": -13.3, "HSE06": -13.2, "DD-PBE0": -16.9, "HISS": -16.9, "HSE06, relaxed": -13.2}}}, "Arrhenius_fit_of_D": {"activation_energy_eV": {"r²SCAN": 1.57, "HSE06": 1.6, "DD-PBE0": 1.62, "HISS": 1.74, "HSE06, relaxed": 1.59}, "log10_of_D0_in_cm²/s": {"r²SCAN": -1.5, "HSE06": -1.2, "DD-PBE0": -1.1, "HISS": -0.9, "HSE06, relaxed": -1.3}}, "notes": ["The defect was undone at 55 minima of charge +2, and gains of up to 0.18 eV were added back at 132 of all 572.", "At 1 of the converged sites and tops the run in relaxed HSE06 failed or moved away, so the HSE06 single point stands in, plus the others' mean change on relaxing."], "run_times": ["rough r²SCAN relaxations of a search, in our DFT code, 9 runs (168 atoms): 33 to 292 s each on 4 vCPUs (AMD EPYC).", "rough r²SCAN searches for saddles, from guesses or nudged elastic bands, with their descents, in our DFT code, 204 runs (167 atoms): 36 to 148 s each on one H200.", "rough r²SCAN relaxations of a search, in our DFT code, 189 runs (168 atoms): 8 to 48 s each on one H200.", "rough r²SCAN searches for saddles, from guesses or nudged elastic bands, with their descents, in our DFT code, 6 runs (167 atoms): 49 to 89 s each on one H100.", "rough r²SCAN relaxations of a search, in our DFT code, 3 runs (168 atoms): 11 to 21 s each on one H100.", "rough r²SCAN nudged elastic bands with twice the images, and their saddles and descents, in our DFT code (167 atoms): 51 s on one H200.", "r²SCAN relaxation and single point, in our DFT code, 7 runs (167 atoms): 12 to 18 s each on one H200.", "single points in HSE06, DD-PBE0, HISS, with the search for lower states, in our DFT code, 20 runs (167 atoms): 36 to 69 s each on one H200.", "HSE06 relaxation and single point, in our DFT code, 7 runs (167 atoms): 20 to 32 s each on one H200.", "the whole cell's rough r²SCAN force constants, by finite differences, in our DFT code, 20 runs (167 atoms): 116 to 164 s each on one H200.", "r²SCAN saddle search and single point, in our DFT code, 13 runs (167 atoms): 13 to 23 s each on one H200.", "HSE06 saddle search and single point, in our DFT code, 12 runs (167 atoms): 26 to 64 s each on one H200.", "the molecule O₂ in each method, in our DFT code (2 atoms): 231 s on 8 vCPUs (AMD EPYC).", "r²SCAN saddle search and single point, in our DFT code (167 atoms): 257 s on 8 vCPUs (AMD EPYC).", "single points in HSE06, DD-PBE0, HISS, with the search for lower states, in our DFT code (167 atoms): 41 s on one H100.", "HSE06 saddle search and single point, in our DFT code (167 atoms): 36 s on one H100.", "the whole cell's rough r²SCAN force constants, by finite differences, in our DFT code (167 atoms): 165 s on one H100."]}